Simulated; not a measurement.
{"formula": "Ca3In2(SeO3)6", "space_group": "R-3c", "property": "band gap", "method": {"name": "HSE06, without phonons or spin–orbit coupling, but for the values that name the coupling", "program": "dft", "known_error": "In our tests on crystals other than halides to which it gave 4 to 6 eV, HSE06 missed 14 measured band gaps by 0.4 eV on average, nearly always too narrow, and 28 edges of absorption by as much, either way."}, "notes": ["Coordinates of k are in the reciprocal axes of the conventional cell."], "structure": {"cell": {"a": 8.615, "c": 40.821}, "sites": [["Ca", "18e", 0.4118, 0, 0.25], ["In", "6a", 0, 0, 0.25], ["In", "6b", 0, 0, 0], ["Se", "36f", 0.016, 0.3031, 0.8019], ["O", "36f", 0.0664, 0.2351, 0.3931], ["O", "36f", 0.0747, 0.2233, 0.0324], ["O", "36f", 0.1018, 0.2302, 0.2175]], "relaxed_in": "r²SCAN", "starting_structure": "a guess, made by putting other elements into another crystal's structure, and relaxing or resizing it with learned potentials"}, "values": {"band_gap_eV": 5.27, "gap_type": "indirect", "valence_top_at": "Γ", "conduction_bottom_at": "zone-boundary point k = (0, 0, 1.5)", "least_direct_gap_eV": 5.32, "least_direct_gap_at": "Γ", "band_gap_with_spin_orbit_eV": 5.27}, "ground_state": {"method": "r²SCAN", "program": "dft", "energy_above_hull_meV_per_atom": 0, "band_gap_eV": 4.29, "magnetic_order": "none"}, "notes_on_the_results": {"notes": ["At their nearest, the two edges' k-points lie 0.23 Å⁻¹ apart.", "Spin–orbit coupling doesn't change the gap in r²SCAN on this structure, and so is taken not to change HSE06's."]}, "run_times": {"this_property": ["HSE06 single point with band energies (58 atoms, 2×2×2 k-mesh, bands at 2 k-points): 61 s on 32 vCPUs (Intel Xeon).", "r²SCAN+SOC single point with band energies (58 atoms, 16 k-points, with a search for the band edges over many further k-points): 37 s on 16 vCPUs (AMD EPYC).", "Together these used 42 vCPU-minutes.", "Of these, the runs added for a study of the band edges with spin–orbit coupling (methods run: r²SCAN+SOC) used 9.9 vCPU-minutes.", "A calculation may also rest on runs that weren't added for it."]}}